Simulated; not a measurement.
{"material": "amorphous Si₄₆La₄₁Ta₁₃ oxide", "family": "silicate, aluminate and oxynitride glasses", "design": {"Al": 0, "Mg": 0, "Sr": 0, "La": 41, "Y": 0, "Sc": 0, "Ta": 13, "Ti": 0, "nitrogen": 0}, "nominal_atomic_percent": {"Si": 16.08, "La": 14.34, "Ta": 4.54, "O": 65.03}, "method": "One small cell of this glass, which a learned potential quenched from the melt. r²SCAN in the DFT code relaxed the atoms without spin, in a cell whose volume the potential had set, and HSE06 was run on the result. A gap lies between a cell's highest filled and lowest empty levels at Γ, so tail and defect states count. The formation energy is from the elements' crystals and O₂ and N₂ molecules, with no correction. The quench is many orders of magnitude faster than any real melt's, and the glass has no hydrogen or pores, so a deposited film may be denser or lighter. This composition may crystallise or unmix when it is really melted.", "check_against_measurements": "None of these values has been checked against measurements.", "atoms_in_the_cell": {"La": 12, "O": 54, "Si": 13, "Ta": 4}, "shows_crystalline_order": false, "formation_energy_ev_per_atom": -3.316, "r2scan_gap_ev": 4.543, "hse06_gap_ev": 5.796, "relaxation": {"converged": true, "steps": 10, "energy_change_ev": -0.179, "largest_force_left_ev_per_angstrom": 0.025}, "structure_from_the_learned_potential": {"cubic_cell_side_angstrom": 10.691, "positions_angstrom": {"La": [[4.865, 2.616, 9.319], [9.82, 2.385, 6.025], [3.825, 8.895, 3.769], [1.868, 1.096, 0.854], [2.548, 2.013, 4.974], [0.121, 7.544, 3.534], [5.953, 3.506, 5.382], [5.382, 9.385, 0.022], [9.75, 5.435, 10.501], [9.055, 9.759, 1.11], [7.789, 3.276, 2.124], [3.428, 5.412, 2.301]], "O": [[1.567, 5.951, 6.006], [4.958, 7.349, 2.01], [4.149, 5.951, 6.782], [1.758, 6.321, 0.054], [1.499, 2.619, 7.05], [2.004, 4.713, 8.666], [5.85, 4.953, 2.876], [4.608, 1.439, 0.775], [0.669, 0.525, 5.568], [3.253, 0.636, 2.935], [0.009, 3.101, 9.295], [8.49, 9.586, 3.685], [10.234, 0.99, 0.072], [4.85, 0.233, 8.776], [10.195, 4.444, 6.975], [1.171, 9.3, 7.396], [2.522, 2.25, 9.479], [7.585, 10.129, 9.839], [2.003, 3.17, 2.131], [9.258, 9.291, 7.894], [9.721, 6.448, 5.484], [7.232, 5.827, 6.306], [5.561, 10.284, 2.377], [1.575, 8.831, 4.799], [7.835, 0.947, 2.16], [7.766, 5.472, 1.108], [6.019, 6.73, 8.423], [3.932, 4.737, 10.507], [0.414, 2.945, 4.169], [7.727, 1.574, 4.939], [1.098, 5.369, 3.203], [3.143, 10.473, 5.995], [3.504, 6.989, 9.033], [5.711, 10.102, 4.996], [4.835, 1.778, 6.534], [3.554, 6.687, 4.391], [4.622, 8.616, 7.202], [5.528, 2.021, 3.364], [8.341, 2.93, 10.467], [10.077, 3.868, 1.821], [2.261, 7.675, 2.302], [0.718, 9.774, 1.702], [10.305, 7.448, 1.284], [7.815, 6.79, 3.829], [10.683, 6.982, 7.892], [7.234, 8.17, 1.135], [7.011, 10.5, 7.259], [0.28, 8.757, 9.8], [3.502, 4.191, 5.001], [2.954, 9.431, 0.211], [8.979, 1.226, 8.417], [8.303, 5.582, 8.834], [6.228, 4.05, 7.859], [8.274, 4.245, 4.558]], "Si": [[9.497, 2.051, 9.804], [0.662, 3.847, 2.831], [8.264, 5.786, 5.047], [8.178, 10.431, 8.369], [4.577, 7.135, 7.805], [1.564, 9.944, 5.967], [3.113, 5.684, 5.554], [1.508, 3.135, 8.56], [10.686, 8.588, 8.23], [6.998, 5.494, 7.944], [2.85, 5.645, 9.726], [4.736, 1.034, 2.341], [0.084, 5.881, 6.676]], "Ta": [[7.165, 0.154, 3.821], [1.483, 8.318, 0.677], [5.073, 10.573, 6.908], [6.746, 6.624, 2.196]]}}, "structure_relaxed_by_dft": {"cubic_cell_side_angstrom": 10.691, "positions_angstrom": {"La": [[4.861, 2.568, 9.271], [9.821, 2.368, 6.037], [3.838, 8.911, 3.802], [1.907, 1.082, 0.806], [2.518, 2.018, 4.937], [0.194, 7.473, 3.558], [5.949, 3.5, 5.402], [5.439, 9.264, 0.073], [9.792, 5.502, 10.511], [9.066, 9.798, 1.183], [7.774, 3.283, 2.101], [3.439, 5.408, 2.224]], "O": [[1.554, 5.912, 5.964], [4.974, 7.312, 1.837], [4.121, 5.907, 6.776], [1.81, 6.292, 0.122], [1.483, 2.65, 7.039], [1.923, 4.744, 8.687], [5.863, 4.954, 2.83], [4.598, 1.528, 0.807], [0.674, 0.528, 5.56], [3.252, 0.641, 2.936], [10.686, 3.095, 9.302], [8.478, 9.616, 3.714], [10.237, 0.99, 0.08], [4.862, 0.15, 8.801], [10.161, 4.444, 6.988], [1.172, 9.317, 7.399], [2.523, 2.278, 9.443], [7.604, 10.126, 9.878], [1.976, 3.151, 2.106], [9.272, 9.304, 7.928], [9.712, 6.417, 5.448], [7.215, 5.874, 6.327], [5.552, 10.288, 2.364], [1.615, 8.857, 4.8], [7.806, 0.961, 2.184], [7.768, 5.503, 1.069], [5.951, 6.7, 8.458], [3.953, 4.733, 10.414], [0.372, 2.95, 4.146], [7.73, 1.58, 4.984], [1.146, 5.346, 3.187], [3.148, 10.506, 6.02], [3.432, 7.003, 8.988], [5.696, 10.14, 5.001], [4.859, 1.769, 6.639], [3.587, 6.67, 4.373], [4.627, 8.578, 7.158], [5.507, 2.023, 3.391], [8.318, 2.91, 10.464], [10.067, 3.934, 1.811], [2.282, 7.682, 2.315], [0.746, 9.808, 1.667], [10.331, 7.462, 1.337], [7.775, 6.78, 3.829], [10.68, 6.989, 7.817], [7.288, 8.203, 1.205], [7.013, 10.493, 7.289], [0.326, 8.639, 9.787], [3.511, 4.173, 4.985], [2.973, 9.447, 0.241], [8.971, 1.226, 8.421], [8.296, 5.657, 8.851], [6.264, 4.057, 7.857], [8.212, 4.253, 4.592]], "Si": [[9.493, 2.044, 9.807], [0.656, 3.845, 2.806], [8.229, 5.8, 5.06], [8.179, 10.428, 8.404], [4.531, 7.108, 7.786], [1.582, 9.959, 5.978], [3.111, 5.663, 5.52], [1.479, 3.157, 8.55], [0.004, 8.575, 8.222], [6.998, 5.521, 7.965], [2.83, 5.65, 9.713], [4.734, 1.045, 2.349], [0.067, 5.855, 6.645]], "Ta": [[7.176, 0.185, 3.851], [1.507, 8.336, 0.706], [5.084, 10.55, 6.937], [6.754, 6.603, 2.174]]}}, "run_times": ["a learned potential's quench at 7 K/ps in LAMMPS, 4 melts to a run, 4 runs (400 to 403 atoms): 4,229 to 4,302 s each on 4 vCPUs (AMD EPYC).", "a learned potential's quench of 6 small cells in LAMMPS (83 atoms): 186 s on 4 vCPUs (AMD EPYC).", "r²SCAN relaxation, 6 runs (77 to 83 atoms): 43 to 101 s each on 16 vCPUs (AMD EPYC, Intel Xeon).", "r²SCAN single point, 6 runs (77 to 83 atoms): 7 to 13 s each on 16 vCPUs (AMD EPYC, Intel Xeon).", "HSE06 single point, 6 runs (77 to 83 atoms): 16 to 62 s each on 16 vCPUs (AMD EPYC, Intel Xeon)."]}